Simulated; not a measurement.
{"reaction": "ReF6 + CH3CH(CH3)OH → Re(CH3CH(CH3)O)F5 + HF", "what": "Protolysis in the gas: the CH3CH(CH3)O of CH3CH(CH3)OH takes the place of F on Re, and that leaves with its H.", "abbreviations": {"CH3CH(CH3)O": "isopropoxide"}, "about": "One reaction of two uncharged molecules in the gas. The first is a precursor for atomic layer or chemical vapour deposition, a fragment of one or the product of its earlier exchanges, and the other a co-reactant, etchant, by-product or radical that it may meet. Such reactions run where doses overlap, and are only analogues of those on a surface. The reaction was listed by rule, so the same pair may react faster in another way, and its molecules may never have been made. Each is taken as a monomer, though some, such as BH3 and many of Al's, dimerise. Formulas show which atoms are joined, and no multiple bonds.", "method": {"program": "PySCF 2.15.1, in Gaussian basis sets with density fitting. Elements beyond Kr have scalar-relativistic core potentials, and lighter ones no relativity.", "search": "The learned potential OrbMol-v2 searched each molecule's shapes, conformers and spins. It sought the path from random guesses with the bonds half made, and by drawing the free molecules together, and followed each saddle down on both sides. Isomers of one complex are taken to interconvert freely.", "structures": "The lowest few forms of each molecule and the lowest path's saddles were relaxed in ωB97X-D3(BJ), in def2-TZVP with def2-SVP on C and H. So were that path's intermediates, and the reactants' complex and the deepest one where the potential binds them by over 34 kJ/mol, in one whole spin. That functional also gave the harmonic vibrations (by finite differences), the dipoles, the Mayer bond orders and the Hirshfeld charges, whose free atoms are spherical, spin-restricted Hartree–Fock ones.", "energies": "Single points on those structures in def2-TZVPD, with no counterpoise correction. ωB97M-V is the main method, and each molecule has the spin that is lowest in it. Open shells are unrestricted, and so is a singlet saddle, pair's complex or molecule with a partly filled d shell, where ωB97X-D3(BJ) finds that lower. Those states were tested for stability only in that functional, from which the others start. The d⁰ molecules of Cr, Ru and Os were tested too, unless a doubt says otherwise, but are taken as open shells only where all four functionals prefer that by 8 kJ/mol or more, since exact exchange favours it. Other singlet molecules are restricted and untested. r²SCAN has no exact exchange, and usually puts barriers too low. Spin–orbit coupling is left out, but for the levels of free O, OH and halogen atoms, which are from separate first-order PBE0 runs in our DFT code.", "thermal_terms": "Ideal gases at 1 bar, of rigid rotors with unscaled harmonic vibrations, each in one conformer. The entropy of modes under about 100 cm⁻¹ is damped by Grimme's formula. All the methods share these terms.", "rates": "Transition-state theory from the free reactants over each saddle, with Eckart's tunnelling. That is in series with their meeting, as hard spheres 5 Å across, and with the products' parting, by detailed balance with such a meeting (or for a single product, with its falling apart at kT/h). They're forward rates, in the limit of high pressure, with any complex in a steady state. An error of 10 kJ/mol changes one eightfold at 300 °C. The shared entropies' error can be tenfold too, and isn't in the spread."}, "known_errors": ["Against measurements on small molecules, ωB97M-V missed three of our five marks. Its reaction enthalpies are off by 7 kJ/mol on average (8%) in 27 cases with no transition metal, which passed, and by 20 (24%) in 14 with one, which missed. Its 16 rates of abstraction are off threefold on average, which passed. Its 12 other rates are off twentyfold, and their changes between like cases by 106%, which missed. The worst are its only two of transition metals: Ti(NMe2)4 with NH3 is ten million times too slow, for no known reason, and Fe(CO)4 with H2, which changes spin, 20,000 times too fast. Its 20 activation energies are off by 7 kJ/mol (42%), which missed. In that order CCSD(T), which lacks that Ti case, is off by 6%, 16%, elevenfold, eightfold and 21%. Four more cases have no calculated rate. Nearly all the rates are of silanes and germanes, and none is of Mo, W, Ru, Rh or Ir, nor of an exchange between centres, a silylation, an addition to an oxo or a transfer of O.", "In 47 random cases with a rate, most of them small, a separate search from other random starts gave one over ten times higher in 1 (2%), by 300,000 times, and over ten times lower in 2.", "DFT refines only the potential's lowest saddle for a stage, unless that fails. "], "molecules": {"ReF6": {"spin": "doublet", "reacting_bonds": ["Re–F 1.82 Å, order 1.07"], "charges_e": ["Re +0.92"], "dipole_D": 0.0, "symmetry_number": 24}, "CH3CH(CH3)OH": {"spin": "singlet", "reacting_bonds": ["H–O 0.96 Å, order 0.98"], "dipole_D": 1.7, "symmetry_number": 1}, "Re(CH3CH(CH3)O)F5": {"spin": "doublet", "reacting_bonds": ["Re–O 1.77 Å, order 1.41"], "charges_e": ["Re +0.85"], "dipole_D": 6.11, "symmetry_number": 1}, "HF": {"spin": "singlet", "reacting_bonds": ["H–F 0.93 Å, order 0.97"], "dipole_D": 1.9, "symmetry_number": 1}}, "reaction_enthalpy_at_298_K_kJ_mol": {"ωB97M-V": -56.0, "PW6B95-D3(BJ)": -63.1, "PBE0-D3(BJ)": -59.6, "r²SCAN-D4": -50.8, "range": "12.3 kJ/mol, 21% of their mean size", "signs": "agree"}, "of_which_zero_point_kJ_mol": -2.7, "reaction_entropy_at_298_K_J_mol_K": -23.1, "ωB97M-V_reaction_free_energy_at_1_bar_kJ_mol": {"100 °C": -46.8, "200 °C": -43.8, "300 °C": -40.8, "400 °C": -37.8}, "paths": [{"whole_spin": "doublet", "tries": 160, "path": "The lowest found. A lower one may exist.", "stages": [{"saddle_between": "the reactants' complex and the products' complex, by descents on the potential, whose saddle is like this one", "imaginary_mode_cm-1": "442i", "enthalpy_over_the_free_reactants_at_298_K_kJ_mol": {"ωB97M-V": 27.7, "PW6B95-D3(BJ)": 27.4, "PBE0-D3(BJ)": 28.0, "r²SCAN-D4": 17.6, "range": "10.4 kJ/mol, 41% of their mean size", "signs": "agree"}, "of_which_zero_point_kJ_mol": 1.0, "entropy_at_298_K_J_mol_K": -183.9, "parting": ["Re–F 2.21 Å, order 0.45", "H–O 1.28 Å, order 0.34"], "forming": ["Re–O 1.97 Å, order 0.87", "H–F 1.07 Å, order 0.60"], "charge_on_the_first_reactants_atoms_e": -0.18, "spin_on_them": 0.99, "structure_Å": "Re 0.00 0.00 0.00; F 0.61 0.03 1.76; F -0.79 1.51 0.74; F -1.04 0.63 -1.37; F -1.40 -1.09 0.55; F 1.45 0.97 -0.59; F 0.29 -1.26 -1.80; C 2.71 -2.41 1.80; H 2.84 -3.10 2.65; H 2.91 -1.39 2.14; H 3.44 -2.68 1.02; C 1.29 -2.53 1.26; H 0.57 -2.22 2.03; C 0.94 -3.91 0.73; H -0.09 -3.92 0.33; H 1.00 -4.64 1.54; H 1.63 -4.21 -0.07; O 1.15 -1.59 0.16; H 0.86 -1.80 -1.07"}], "lowest_complexes_found": [{"what": "the products' complex", "enthalpy_over_the_free_reactants_at_298_K_kJ_mol": {"ωB97M-V": -83.8, "PW6B95-D3(BJ)": -90.8, "PBE0-D3(BJ)": -87.4, "r²SCAN-D4": -80.1, "range": "10.7 kJ/mol, 13% of their mean size", "signs": "agree"}, "entropy_at_298_K_J_mol_K": -149.6, "parting": ["Re–F 3.80 Å, order 0.03", "H–O 2.85 Å, order 0.00"], "forming": ["Re–O 1.75 Å, order 1.49", "H–F 0.94 Å, order 0.92"], "charge_on_the_first_reactants_atoms_e": -0.34, "spin_on_them": 1.03}]}], "rates": {"°C": [100, 200, 300, 400], "log10_rate_constant_cm3_per_molecule_and_s": {"ωB97M-V": [-19.9, -19.0, -18.4, -18.0], "PW6B95-D3(BJ)": [-19.9, -19.0, -18.4, -17.9], "PBE0-D3(BJ)": [-20.0, -19.1, -18.4, -18.0], "r²SCAN-D4": [-18.5, -17.9, -17.5, -17.2], "range": [1.5, 1.2, 0.9, 0.8]}, "ωB97M-V_log10_chance_per_collision": [-10.4, -9.6, -9.0, -8.6], "ωB97M-V_limited_at_300_°C_by": "a saddle", "ωB97M-V_tunnelling_factor_at_the_highest_saddle": [1.1, 1.1, 1.1, 1.0]}, "doubts": ["An open 5d shell has strong spin–orbit coupling, which is left out, and can move these energies by tens of kJ/mol."], "run_times": ["search over shapes, conformers and spins, with the learned potential OrbMol-v2, 4 runs (2 to 17 atoms): 12 to 118 s each on 4 vCPUs (AMD EPYC, Intel Xeon).", "ωB97X-D3(BJ) relaxations and vibrations, and single points in four functionals, in PySCF, 2 runs (7 to 17 atoms): 1,198 to 2,857 s each on 16 vCPUs (AMD EPYC).", "ωB97X-D3(BJ) relaxations and vibrations, and single points in four functionals, in PySCF, 2 runs (2 to 12 atoms): 10 to 201 s each on 4 vCPUs (AMD EPYC).", "search for a reaction's path, with the learned potential OrbMol-v2, 2 runs (19 atoms): 560 to 732 s each on 16 vCPUs (AMD EPYC, Intel Xeon).", "ωB97X-D3(BJ) saddle search and vibrations, and single points in four functionals, in PySCF (19 atoms): 3,349 s on 16 vCPUs (AMD EPYC).", "ωB97X-D3(BJ) relaxation of a complex, its vibrations, and single points in four functionals, in PySCF (19 atoms): 3,195 s on 16 vCPUs (AMD EPYC)."]}